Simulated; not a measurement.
{"material": "I4/mmm TaNi₂(001) on Fdd2 Ba₃P₄(100)", "family": "metals on semiconductors and insulators", "design": {"substrate": "Ba3P4", "film": "TaNi2", "fit": 1}, "method": "One abrupt interface between two stoichiometric slabs in vacuum, at 0 K, with the film strained to the substrate. Indices are on the axes of each space group's standard setting. Each crystal was relaxed beforehand in r²SCAN+rVV10 in VASP. The learned potential PET-MAD ranked its faces and endings, and with D3 chose the arrangement, and but for magnetic metals and some other magnets set the film's thinning and inner displacements and each slab's far face, which DFT holds as they are. r²SCAN+rVV10 in our DFT code (PAW, 480 eV, dipole correction) relaxed up to 6 Å on each side of the interface, and the same atoms of each slab alone, for up to three pairs of endings. The values are those of the pair with the highest work of separation less the cost of its two cuts, which is the potential's less what the bare slabs gain in DFT. Band edges are those of the unstrained bulk crystals in HSE06, plus any spin–orbit shift from r²SCAN in VASP, lined up by the atoms' potentials in each slab's middle, and followed to the interface along any field there.", "check_against_measurements": {"summary": "The barriers were compared with published measurements on 249 pairs, whatever face was measured and with a pair's two barriers related by its measured gap, and were 0.45 eV off for electrons and 0.53 for holes (root mean square), with the largest misses on wide gaps. Their differences between two substrates under one metal beat predicting none, though for electrons only narrowly without the gaps of over 5 eV, but those between two metals on one substrate didn't: they were 0.44 eV off against 0.38, though 70% of those measured at 0.2 eV or more had the right sign. The works were compared with those of 62 pairs, mostly from liquid drops on ceramics or glass and then raised by 28% (the median by which the solid metals' calculated surface energies exceed their liquids' measured surface tensions), and were 0.76 J/m² too high on average, most of all on nitrides, SiC and diamond, and their differences were worse than predicting none (1.04 against 0.54 J/m²). The dipole is unchecked. Where two metals' barriers were calculated to differ by 0.65 eV or more, the measured difference was typically a third of that, so a ranking of metals is the calculation's, and may not hold in real contacts. The 25 electron barriers that were calculated at 0.6 eV or less, with 1.5 eV or more for holes, were 0.5 eV too low on average. About a fifth of the library was added after this comparison: most of its magnets, ordered alloys and semimetals, every crystal of over 24 atoms, and those with Pr, Nd or a noble gas. Eleven electron barriers with those metals, seven of them Cr's, were then 0.77 eV off, or 0.43 without Cr on BN, which was 2.2 eV too low. Three more were stopped unfinished.", "properties": {"electron barrier": {"bar": "missed, with an error in a change of substrate of 0.63 eV, against a bar of 0.40 and 1.31 for predicting no change", "least_change_taken_as_resolved": "0.65 eV"}, "hole barrier": {"bar": "missed, with an error in a change of substrate of 0.80 eV, against a bar of 0.40 and 1.71 for predicting no change", "least_change_taken_as_resolved": "0.8 eV"}}, "failed": {"a barrier's change between two metals on one substrate": "an error of 0.44 eV, against a bar of 0.40 and 0.38 for predicting no change", "work of separation": "an error in a change of 1.04 J/m², against a bar of 0.45 and 0.54 for predicting no change"}}, "known_limit": "Against measurements of liquid metals on crystals with a gap, this method's works of separation did worse than predicting no change. They are those of ideal, clean faces, and can be many times the measured ones, above all on diamond, SiC and nitrides. Our DFT code often warns that a k-mesh, which is shifted off Γ, lacks the crystal's symmetry. For 107 bulk crystals with that warning, the HSE06 gaps were within 0.1 eV of VASP's. Its effect on the slabs is untested.", "warnings": ["Nothing tests how far the two crystals would react in time, or whether this interface could be grown. Other faces, endings or oxygen contents can give very different values."], "caution": "Some of these results are doubtful; see the notes after them.", "substrate": {"formula": "Ba3P4", "space_group": "Fdd2", "lattice_lengths_A": [14.824, 18.217, 6.184], "face": "(100)", "cells_in_the_ending": 1, "outer_planes_before_relaxing": "P, P at 1.1 Å, Ba₃ at 2.3 Å (the cut goes through a plane of P₂, and leaves it partly filled, with P)", "on_the_relaxed_bare_face": "each element's outermost atom lies at a depth of 0.0 Å for P and 0.8 Å for Ba", "hse06_gap_eV": 1.07, "r2scan_rvv10_gap_without_spin_orbit_coupling_eV": 0.64, "spin_orbit_coupling_included": true, "bare_ionisation_energy_eV": 4.15, "bare_electron_affinity_eV": 3.08}, "film": {"formula": "TaNi2", "space_group": "I4/mmm", "lattice_lengths_A": [3.135, 3.135, 7.807], "face": "(001)", "cells_in_the_ending": 1, "outer_planes_before_relaxing": "Ni, Ta at 1.3 Å, Ni at 2.6 Å", "on_the_relaxed_bare_face": "each element's outermost atom lies at a depth of 0.0 Å for Ni and 1.3 Å for Ta", "note": "The lattice lengths are the unstrained crystal's, and the bare levels the strained film's.", "bare_work_function_eV": 5.2}, "fit": "6 cells of TaNi₂(001) on 1 of Ba₃P₄(100), with [100] along [001], in 56.3 Å² and 96 atoms; the film is strained by −1.4% and −3.1% in the plane and +1.8% along its normal", "values": {"electron_barrier_eV": 0.31, "hole_barrier_eV": 0.76, "work_of_separation_J_per_m2": 2.64, "shortest_distance_across_A": 2.31, "interface_dipole_eV": 1.81}, "standard_errors": {}, "definitions": {"electron_barrier_eV": "The substrate's conduction edge less the Fermi level.", "hole_barrier_eV": "The Fermi level less the substrate's valence edge.", "work_of_separation_J_per_m2": "The energy to part the interface into two relaxed slabs, with the film still strained.", "shortest_distance_across_A": "The shortest distance between an atom of the substrate and one of the film.", "interface_dipole_eV": "How far joining raises the film's levels against the substrate's, from where a common vacuum level puts them."}, "search": ["the learned potential PET-MAD, with D3's dispersion, relaxed 32 placings, and has a work of separation of 2.71 J/m² for this one", "Ba₃P₄ ends, before relaxing and in one cell of its face, in P, P at 1.1 Å, Ba₃ at 2.3 Å (the cut goes through a plane of P₂, and leaves it partly filled, with P)", "TaNi₂ ends, before relaxing and in one cell of its face, in Ni, Ta at 1.3 Å, Ni at 2.6 Å"], "other_endings": [], "bonding": "shortest distance across 2.31 Å (Ni–P, the film's atom first); contacts within 1.17 times their covalent radii and 0.7 Å of both atoms' shortest: Ni–P 14.2 per nm² at 2.31–2.39 Å, Ta–P 3.6 per nm² at 2.53–2.72 Å, Ta–Ba 3.6 per nm² at 3.88–4.05 Å", "structure": {"cell_A": [[6.184, 0.0, 0.0], [3.092, 9.109, 0.0], [0.0, 0.0, 48.0]], "symbols": "P P Ba Ba Ba P P P P Ba Ba Ba P P P P Ba Ba Ba P P P P Ba Ba Ba P P P P Ba Ba Ba P P P P Ba Ba Ba P P Ni Ta Ni Ni Ta Ni Ni Ta Ni Ni Ta Ni Ni Ta Ni Ni Ta Ni Ni Ta Ni Ni Ta Ni Ni Ta Ni Ni Ta Ni Ni Ta Ni Ni Ta Ni Ni Ta Ni Ni Ta Ni Ni Ta Ni Ni Ta Ni Ni Ta Ni Ni Ta Ni", "substrate_atoms": 42, "positions_from_the_learned_potential_A": [[4.9, 2.94, 7.03], [5.08, 4.74, 8.16], [5.09, 7.51, 9.26], [2.02, 3.93, 8.35], [4.99, 1.71, 9.71], [4.45, 4.7, 10.44], [1.82, 1.35, 10.57], [2.81, 6.13, 10.94], [3.12, 0.0, 11.77], [6.24, 5.98, 12.78], [0.0, 0.0, 12.88], [3.15, 3.08, 12.95], [6.15, 9.05, 14.03], [6.31, 3.16, 14.31], [4.77, 7.72, 15.15], [7.69, 4.5, 15.43], [7.78, 7.63, 16.51], [4.64, 4.55, 16.58], [1.6, 1.48, 16.66], [7.69, 4.61, 17.74], [4.77, 1.39, 18.02], [6.31, 5.95, 18.85], [6.15, 0.06, 19.14], [3.15, 6.03, 20.21], [3.1, 0.0, 20.29], [6.24, 3.08, 20.37], [9.24, 9.05, 21.44], [3.22, 3.16, 21.72], [7.86, 7.72, 22.56], [4.6, 4.5, 22.84], [4.69, 7.67, 23.9], [7.7, 4.58, 23.96], [4.67, 1.49, 24.1], [4.57, 4.65, 25.13], [1.62, 1.46, 25.51], [3.17, 6.0, 26.16], [2.96, 0.15, 26.66], [6.05, 6.11, 27.72], [9.14, 9.05, 27.71], [3.01, 3.24, 27.82], [2.9, 0.1, 29.13], [2.9, 6.37, 29.35], [4.45, 4.67, 40.97], [2.91, 3.15, 39.69], [4.46, 4.67, 38.3], [2.91, 3.15, 37.02], [4.46, 4.67, 35.69], [6.0, 6.18, 34.37], [4.5, 4.6, 33.04], [2.92, 3.17, 31.69], [4.37, 4.83, 30.4], [7.54, 4.67, 40.97], [6.0, 3.15, 39.69], [7.55, 4.67, 38.3], [6.01, 3.15, 37.02], [7.55, 4.67, 35.69], [2.92, 6.16, 34.37], [7.52, 4.6, 33.04], [6.01, 3.15, 31.48], [7.66, 4.8, 30.39], [7.54, 7.7, 40.97], [6.0, 6.18, 39.69], [7.55, 7.71, 38.3], [6.01, 6.19, 37.02], [7.55, 7.71, 35.69], [6.01, 0.12, 34.35], [7.54, 7.72, 33.08], [6.01, 6.15, 31.78], [7.38, 7.75, 30.32], [4.45, 7.7, 40.97], [2.91, 6.18, 39.69], [4.46, 7.71, 38.3], [2.91, 6.19, 37.02], [4.46, 7.71, 35.69], [2.92, 0.18, 34.37], [4.47, 7.72, 33.08], [2.91, 6.24, 31.85], [4.62, 7.73, 30.33], [4.45, 1.63, 40.97], [2.91, 0.11, 39.69], [4.46, 1.64, 38.3], [2.91, 0.12, 37.02], [4.46, 1.64, 35.69], [6.01, 3.16, 34.38], [4.55, 1.7, 33.01], [2.91, 0.13, 31.87], [4.32, 1.46, 30.34], [1.36, 1.63, 40.97], [6.0, 0.11, 39.69], [1.37, 1.64, 38.3], [6.01, 0.12, 37.02], [1.37, 1.64, 35.69], [2.91, 3.12, 34.34], [1.29, 1.7, 33.01], [6.01, 0.12, 31.7], [1.51, 1.47, 30.33]], "relaxed_positions_A": [[4.9, 2.94, 7.03], [5.08, 4.74, 8.16], [5.09, 7.51, 9.26], [2.02, 3.93, 8.35], [4.99, 1.71, 9.71], [4.45, 4.7, 10.44], [1.82, 1.35, 10.57], [2.81, 6.13, 10.94], [3.12, 0.0, 11.77], [6.24, 5.98, 12.78], [0.0, 0.0, 12.88], [3.15, 3.08, 12.95], [6.15, 9.05, 14.03], [6.31, 3.16, 14.31], [4.77, 7.72, 15.15], [7.69, 4.5, 15.43], [7.78, 7.63, 16.51], [4.64, 4.55, 16.58], [1.6, 1.48, 16.66], [7.69, 4.61, 17.74], [4.77, 1.39, 18.02], [6.31, 5.95, 18.85], [6.15, 0.06, 19.14], [3.15, 6.03, 20.21], [3.1, 0.0, 20.29], [6.24, 3.08, 20.37], [9.24, 9.05, 21.44], [3.22, 3.16, 21.72], [7.86, 7.72, 22.56], [4.6, 4.5, 22.84], [4.67, 7.67, 23.95], [7.71, 4.59, 23.96], [4.65, 1.5, 24.1], [4.58, 4.65, 25.13], [1.63, 1.45, 25.52], [3.18, 5.97, 26.19], [2.99, 0.17, 26.68], [6.08, 6.1, 27.73], [9.16, 9.04, 27.72], [3.07, 3.23, 27.83], [2.9, 0.06, 29.2], [2.89, 6.38, 29.39], [4.44, 4.68, 41.03], [2.9, 3.16, 39.74], [4.45, 4.69, 38.35], [2.9, 3.17, 37.08], [4.45, 4.69, 35.75], [6.0, 6.19, 34.4], [4.45, 4.63, 33.08], [2.91, 3.18, 31.71], [4.37, 4.88, 30.44], [7.53, 4.68, 41.03], [5.99, 3.16, 39.74], [7.54, 4.69, 38.35], [5.99, 3.17, 37.08], [7.54, 4.69, 35.75], [2.9, 6.19, 34.44], [7.54, 4.62, 33.08], [5.99, 3.16, 31.51], [7.63, 4.84, 30.43], [7.53, 7.72, 41.03], [5.99, 6.2, 39.74], [7.54, 7.72, 38.35], [5.99, 6.21, 37.08], [7.54, 7.72, 35.75], [6.0, 0.14, 34.38], [7.53, 7.74, 33.14], [6.0, 6.14, 31.83], [7.4, 7.75, 30.37], [4.44, 7.72, 41.03], [2.9, 6.2, 39.74], [4.45, 7.72, 38.35], [2.9, 6.21, 37.08], [4.45, 7.72, 35.75], [2.9, 0.18, 34.42], [4.47, 7.73, 33.14], [2.9, 6.27, 31.92], [4.58, 7.73, 30.38], [4.44, 1.65, 41.03], [2.9, 0.13, 39.74], [4.45, 1.65, 38.35], [2.9, 0.13, 37.08], [4.45, 1.65, 35.75], [6.0, 3.18, 34.4], [4.49, 1.71, 33.07], [2.9, 0.12, 31.92], [4.32, 1.44, 30.39], [1.35, 1.65, 41.03], [5.99, 0.13, 39.74], [1.35, 1.65, 38.35], [5.99, 0.13, 37.08], [1.36, 1.65, 35.75], [2.91, 3.15, 34.4], [1.33, 1.71, 33.06], [6.0, 0.17, 31.76], [1.5, 1.46, 30.37]], "largest_force_eV_per_A": 0.072}, "notes_on_the_results": {"warnings": ["The slab of Ba₃P₄ carries a field, by which its levels are put 0.17 eV higher at the interface than in its middle. The values are less sure for that.", "Alone, the slab of Ba₃P₄ has states deep in its gap, as a face that isn't fully reconstructed does. Its bare levels, the dipole and the work may therefore be far from a real surface's, and so may the line-up where the crystals hardly bond.", "The joined cell has rearranged, moving an atom of P in Ba₃P₄ by 2.4 Å, and another search could end elsewhere.", "The crystals have begun to react or mix, and the values include that. These atoms have lost at least half of their shortest bonds to their own crystal, and are bonded to the other: 1 P of Ba₃P₄ (from P to Ni).", "Alone, the slab of Ba₃P₄ has rearranged, moving an atom of P by 2.9 Å. Its bare levels are that slab's, and the work is measured against it."]}, "run_times": ["structure search with the learned potential PET-MAD and D3 (96 atoms): 240 s on 16 vCPUs (AMD EPYC).", "r²SCAN+rVV10 potentials and edges of a bulk crystal in our DFT code (14 atoms): 18 s on 16 vCPUs (Intel Xeon).", "HSE06 band edges of a bulk crystal in our DFT code (14 atoms): 19 s on 16 vCPUs (AMD EPYC).", "r²SCAN+rVV10 relaxation of a slab in our DFT code, 3 runs (42 to 96 atoms): 87 to 312 s each on 16 vCPUs (Intel Xeon).", "r²SCAN+rVV10 single point of a slab in our DFT code, 3 runs (42 to 96 atoms): 62 to 248 s each on 16 vCPUs (Intel Xeon)."]}